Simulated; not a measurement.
{"material": "Nb5B6", "structure_type": "space group Cmmm", "space_group": "Cmmm (65)", "method": "Plane-wave PAW DFT, on a perfect, fully ordered crystal. r²SCAN, PBEsol and RPBE each relaxed it at 0 K within its space group, and searched its primitive cell for a lower electronic or magnetic state. Each keeps its own lattice. The main method is r²SCAN, whose lattice and moments any further method takes, with no such search. Spin–orbit coupling is left out unless it's named. The values are thermal means at 295 K over the interpolated bands' Fermi surface, of both spins. ρλ is the resistivity times the mean free path if every state has the same path, and at equal specularity and reflection a lower one usually means that walls and grain boundaries cost less. Its mean is that of the mean conductivity. The ballistic conductance is per area of the named plane. Sheets are counted in the double-zone scheme where the space group sticks bands together. These values have no lab check of their own.", "conventional_cell_by_method": {"r²SCAN": {"a_A": 3.1541, "b_A": 22.8018, "c_A": 3.3053}, "PBEsol": {"a_A": 3.1403, "b_A": 22.6864, "c_A": 3.2821}, "RPBE": {"a_A": 3.173, "b_A": 22.9452, "c_A": 3.3263}}, "primitive_cell_in_r²SCAN": {"vectors_A": [[1.5771, -11.4009, 0.0], [1.5771, 11.4009, 0.0], [0.0, 0.0, 3.3053]], "fractional_sites": [["Nb", 0.0, 0.0, 0.0], ["Nb", 0.6142, 0.3858, 0.0], ["Nb", 0.3858, 0.6142, 0.0], ["Nb", 0.8057, 0.1943, 0.5], ["Nb", 0.1943, 0.8057, 0.5], ["B", 0.7274, 0.2726, 0.0], ["B", 0.2726, 0.7274, 0.0], ["B", 0.9183, 0.0817, 0.5], ["B", 0.0817, 0.9183, 0.5], ["B", 0.5396, 0.4604, 0.5], ["B", 0.4604, 0.5396, 0.5]]}, "by_method": {"r²SCAN": {"rho_lambda_1e-16_ohm_m2": {"along a": 11.6, "along b": 12.4, "along c": 13.9, "mean": 12.6}, "ballistic_conductance_1e15_S_m2": {"(001)": 0.567, "(100)": 0.626, "(010)": 0.583, "(110)": 0.627, "(101)": 0.584, "(011)": 0.567, "(111)": 0.584, "mean over all planes": 0.596}, "area_of_both_spins_per_A2": 24.3, "mean_speed_1e5_m_s": 6.56, "states_per_eV_and_atom": 0.269}, "PBEsol": {"rho_lambda_1e-16_ohm_m2": {"along a": 11.4, "along b": 12.1, "along c": 13.7, "mean": 12.3}, "ballistic_conductance_1e15_S_m2": {"(001)": 0.579, "(100)": 0.64, "(010)": 0.597, "(110)": 0.64, "(101)": 0.592, "(011)": 0.579, "(111)": 0.593, "mean over all planes": 0.608}, "area_of_both_spins_per_A2": 24.8, "mean_speed_1e5_m_s": 6.35, "states_per_eV_and_atom": 0.277}, "RPBE": {"rho_lambda_1e-16_ohm_m2": {"along a": 11.7, "along b": 12.5, "along c": 14.1, "mean": 12.7}, "ballistic_conductance_1e15_S_m2": {"(001)": 0.562, "(100)": 0.623, "(010)": 0.579, "(110)": 0.624, "(101)": 0.579, "(011)": 0.563, "(111)": 0.579, "mean over all planes": 0.592}, "area_of_both_spins_per_A2": 24.1, "mean_speed_1e5_m_s": 6.09, "states_per_eV_and_atom": 0.292}, "r²SCAN with spin–orbit coupling": {"rho_lambda_1e-16_ohm_m2": {"along a": 11.7, "along b": 12.5, "along c": 14.1, "mean": 12.7}, "ballistic_conductance_1e15_S_m2": {"(001)": 0.561, "(100)": 0.621, "(010)": 0.576, "(110)": 0.622, "(101)": 0.579, "(011)": 0.561, "(111)": 0.58, "mean over all planes": 0.591}, "area_of_both_spins_per_A2": 24.1, "mean_speed_1e5_m_s": 6.5, "states_per_eV_and_atom": 0.269}, "LAK": {"rho_lambda_1e-16_ohm_m2": {"along a": 11.6, "along b": 12.5, "along c": 13.9, "mean": 12.6}, "ballistic_conductance_1e15_S_m2": {"(001)": 0.568, "(100)": 0.623, "(010)": 0.577, "(110)": 0.624, "(101)": 0.584, "(011)": 0.567, "(111)": 0.584, "mean over all planes": 0.594}, "area_of_both_spins_per_A2": 24.2, "mean_speed_1e5_m_s": 6.62, "states_per_eV_and_atom": 0.265}, "TASK": {"rho_lambda_1e-16_ohm_m2": {"along a": 11.6, "along b": 12.4, "along c": 14.2, "mean": 12.6}, "ballistic_conductance_1e15_S_m2": {"(001)": 0.561, "(100)": 0.625, "(010)": 0.582, "(110)": 0.626, "(101)": 0.58, "(011)": 0.561, "(111)": 0.581, "mean over all planes": 0.593}, "area_of_both_spins_per_A2": 24.2, "mean_speed_1e5_m_s": 6.91, "states_per_eV_and_atom": 0.255}, "HSE06": {"rho_lambda_1e-16_ohm_m2": {"along a": 12.0, "along b": 12.9, "along c": 14.1, "mean": 12.9}, "ballistic_conductance_1e15_S_m2": {"(001)": 0.557, "(100)": 0.608, "(010)": 0.563, "(110)": 0.608, "(101)": 0.572, "(011)": 0.556, "(111)": 0.572, "mean over all planes": 0.58}, "area_of_both_spins_per_A2": 23.7, "mean_speed_1e5_m_s": 7.39, "states_per_eV_and_atom": 0.23}}, "mean_rho_lambda": {"range_across_methods_as_percent_of_their_mean": 4.7, "over_copper's_in_the_same_functional": {"r²SCAN": 1.91, "PBEsol": 1.89, "RPBE": 1.83, "r²SCAN with spin–orbit coupling": 1.93, "LAK": 1.92, "TASK": 1.92, "HSE06": 1.96}}, "sheets_in_r²SCAN_at_0_K_with_at_least_1_percent_of_the_area": [{"copies": 1, "form": "open", "percent_of_the_area": 39.0, "mean_speed_1e5_m_s": 7.16}, {"copies": 1, "form": "open", "percent_of_the_area": 13.0, "mean_speed_1e5_m_s": 6.37}, {"copies": 1, "form": "open", "percent_of_the_area": 8.0, "mean_speed_1e5_m_s": 6.59}, {"copies": 2, "form": "closed, around electrons", "percent_of_the_area": 11.0, "mean_speed_1e5_m_s": 6.4}, {"copies": 1, "form": "open", "percent_of_the_area": 4.9, "mean_speed_1e5_m_s": 5.96}, {"copies": 1, "form": "closed, around electrons", "percent_of_the_area": 4.7, "mean_speed_1e5_m_s": 5.25}, {"copies": 2, "form": "open", "percent_of_the_area": 7.6, "mean_speed_1e5_m_s": 6.01}, {"copies": 4, "form": "closed, around electrons", "percent_of_the_area": 10.0, "mean_speed_1e5_m_s": 6.04}, {"copies": 2, "form": "closed, around electrons", "percent_of_the_area": 1.9, "mean_speed_1e5_m_s": 5.91}], "percent_of_the_projected_states_within_0.1_eV_of_the_Fermi_level_in_r²SCAN": {"Nb s": 1, "Nb p": 1, "Nb d": 85, "B s": 1, "B p": 13}, "run_times": ["r²SCAN relaxation of the crystal, with a search for lower electronic states, in the DFT code (11 atoms): 476 s on 32 vCPUs (Intel Xeon).", "PBEsol relaxation of the crystal, with a search for lower electronic states, in the DFT code (11 atoms): 433 s on 32 vCPUs (AMD EPYC 9755).", "RPBE relaxation of the crystal, with a search for lower electronic states, in the DFT code (11 atoms): 593 s on 32 vCPUs (Intel Xeon).", "r²SCAN Fermi surface, in the DFT code (11 atoms): 66 s on 16 vCPUs (AMD EPYC).", "PBEsol Fermi surface, in the DFT code (11 atoms): 69 s on 16 vCPUs (Intel Xeon).", "RPBE Fermi surface, in the DFT code (11 atoms): 33 s on 16 vCPUs (AMD EPYC).", "r²SCAN with spin–orbit coupling Fermi surface, in the DFT code (11 atoms): 316 s on 16 vCPUs (Intel Xeon).", "LAK Fermi surface, in the DFT code (11 atoms): 58 s on 16 vCPUs (AMD EPYC).", "TASK Fermi surface, in the DFT code (11 atoms): 81 s on 16 vCPUs (Intel Xeon).", "HSE06 Fermi surface, in the DFT code (11 atoms): 312 s on 16 vCPUs (Intel Xeon)."]}